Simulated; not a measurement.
{"property": "cleavage with guests", "host": "Rh", "host_structure": "fcc", "plane": "(1 1 1)", "guest": "Pd on Rh sites", "coverage": "4.0 per nm², which is 1 in 4 of the plane's own cells", "series": ["The cleavage of fcc Rh on (1 1 1), with guests on Rh sites, 1 in 4 cells", "The cleavage of fcc Rh on (1 1 1), with Pd on Rh sites"], "definition": "The guests lie in an ordered sheet at the cut. The work of separation is the energy to part the crystal at a cut, per unit area, and so is the sum of the two new faces' energies. The rigid one moves the two sides apart with no atom relaxed, and the traction is its slope with the opening. The relaxed work's change for each guest is the guest's energy on the new face less that in the crystal, which is the segregation energy in Rice and Wang's theory of embrittlement. A negative one weakens the crystal. The number of guests is fixed, as in a fast fracture, and every cell is neutral. The relaxed work takes them from their lowest form in the crystal to their lowest on a face, and the rigid one parts the crystal as it has relaxed around them. The rigid values are those of one cut. The cut one layer further along, or one that leaves the guests on the other half, can be weaker. Other defects of the same atoms in the crystal, such as an interstitial guest beside a vacancy, weren't searched, and may be lower. The z axis is the plane's normal, so a slab's upper face is (1 1 1).", "method": "r²SCAN in VASP 6.6.1 (a patched build), on 28 sites that are 15.4 Å thick, in a cell of 5.37 × 5.37 Å at 60°, with about 12.5 Å of vacuum once they're apart. The learned potential PET-MAD ranked the plane's cuts, of which r²SCAN's lowest was taken, and searched the clean faces for a reconstruction in this cell. It then relaxed the guest from the faces' outermost Rh sites, and from each sort of Rh site in the crystal, in 22 relaxations. r²SCAN relaxed the lowest forms, and every value and structure here is DFT's. In the crystal the plane's lattice and the cell's lean were held, and its height relaxed on the coarser mesh, so the traction at no opening isn't quite zero. Moments were tried with the guest in the crystal and on a face. In the guest's relaxations, the host's own atoms were given moments only on a face whose clean form has some. Proposed forms in which a layer peels off, or a whole dense plane of a clean face slides onto other sites, were left out, since in a metastable crystal they begin another phase. The slab's middle, with 4 of its atoms, was held as in the crystal. The rest was relaxed on 25 k-points, and the energy is on 75 k-points, with Methfessel–Paxton smearing of 0.16 eV and, where its faces differ, a dipole correction. A relaxation had that only if the slab has a gap and its two vacuum levels differ by over 1 eV. The closed cell has the same points in the plane, and its cut was opened by lengthening its third vector, with fewer points along that as it opens, which can move the curve's tail by up to 3% of the work. All values are from plane waves to 600 eV and the PAW datasets Rh_sv_GW and Pd_sv_GW. Stresses were corrected for the basis's Pulay stress. Moments, parallel on each face, were tried on any d elements among the atoms that lose bonds. A magnetic state is given if it's over 4 meV lower, so where moments are just setting in, a traction can be too high by a few per cent of the peak. PBEsol, RPBE and r²SCAN+rVV10 repeated the key energies, and the traction at r²SCAN's peak, as single points on its structures, strained to their own lattices, but for r²SCAN+rVV10, which is on r²SCAN's. The other functionals had the starting moments of r²SCAN's magnetic states, and tried no others. Bader's charges are from critic2. Neighbours are listed out to 3.28 Å, or to 1.22 times the nearest one's distance if that is more, and gaps are those on the k-mesh. There is no spin–orbit coupling, zero-point motion or temperature.", "known_errors": "On the cases calculated so far, the main method missed its check against published measurements, most of them taken from abstracts or at second hand: against solutes' measured enthalpies of segregation to elements' surfaces, the sign was right in 63 of 69. The size was off by 85% (0.33 eV) at the median of 30, and typically 1.7 times the measured one, and the order was right in 87% of the pairs whose measurements differ by over 30%. In a few tests, a finer k-mesh, a thicker slab or single points in a second code, our DFT code, moved a guest's change in the relaxed work by about 0.01 eV, or under 1% of its cell's work. A harder search of 9 random cases moved none by over 0.01 eV. Those forms are included, but a face, or a guest on a site, may have a lower one too. The changes in the rigid work and the traction depend far more on the guest's form, and on how it lies to the cut: with N in AlN, two equally low forms give the first as 0.0 and −1.0 eV. ", "doubts": ["Some of these results are doubtful; see the notes after them."], "change_in_the_relaxed_work_eV_per_guest": {"r2SCAN": -0.46, "PBEsol": -0.45, "RPBE": -0.45, "r2SCAN+rVV10": -0.47}, "agreement_on_that_change": "The methods agree on the sign. They span 0.02 eV, or 4% of their mean size.", "change_in_the_relaxed_work_percent": {"r2SCAN": -6.5, "PBEsol": -6.0, "RPBE": -7.7, "r2SCAN+rVV10": -5.7}, "change_in_the_rigid_work_eV_per_guest": {"r2SCAN": -0.46, "PBEsol": -0.42, "RPBE": -0.41, "r2SCAN+rVV10": -0.47}, "change_in_the_peak_traction_percent": {"r2SCAN": -6.6, "PBEsol": -6.0, "RPBE": -7.1, "r2SCAN+rVV10": -5.9}, "agreement_on_the_traction's_change": "The methods agree on the sign. They span 1.2 percentage points, or 19% of their mean size.", "relaxed_work_of_separation_J_per_m2": {"with_guests": {"r2SCAN": 4.25, "PBEsol": 4.61, "RPBE": 3.37, "r2SCAN+rVV10": 5.02}, "clean": {"r2SCAN": 4.54, "PBEsol": 4.91, "RPBE": 3.65, "r2SCAN+rVV10": 5.32}}, "peak_traction_GPa": {"with_guests": {"r2SCAN": 32.3, "PBEsol": 35.6, "RPBE": 27.7, "r2SCAN+rVV10": 34.9}, "clean": {"r2SCAN": 34.5, "PBEsol": 37.8, "RPBE": 29.8, "r2SCAN+rVV10": 37.1}}, "cut": {"bonds_broken_in_the_cell": "12 Rh–Rh of 2.69 Å", "outermost_atoms": "4 Rh on both faces", "gap_between_its_atomic_planes_ang": 2.19}, "perfect_crystal_r2SCAN": {"space_group": "Fm-3m (225)", "conventional_cell_to_which_the_indices_refer": {"a_ang": 3.8}, "atoms": [{"element": "Rh", "neighbours_ang": "12 Rh at 2.687", "bader_charge_e": 0.0}]}, "guest_in_the_crystal_r2SCAN": {"distance_from_the_cut's_middle_ang": 1.11, "neighbours_ang": "6 Rh at 2.687, 6 Rh at 2.717", "bader_charge_e": -0.07, "expansion_along_the_normal_on_the_coarser_mesh_ang": 0.05, "that_on_the_finer_mesh_estimated_from_its_remaining_stress_ang": 0.02, "starts_on_the_coarser_mesh": [{"start": "one of the search's", "ended": "as the one given"}], "structure": {"cell_ang": [[5.374, 0.0, 0.0], [2.687, 4.654, 0.0], [-2.687, -1.551, 15.409]], "atoms_ang": ["Rh 1.344 0.776 1.096", "Rh 2.686 1.551 3.308", "Rh 4.031 2.327 5.504", "Rh 5.375 3.103 7.704", "Rh 6.718 3.879 9.905", "Rh 8.053 4.649 12.085", "Rh 2.678 3.108 1.123", "Rh 4.031 3.880 3.308", "Rh 5.375 4.654 5.504", "Rh 6.718 5.429 7.704", "Rh 8.061 6.206 9.900", "Rh 9.405 6.991 12.085", "Rh 10.749 7.757 14.309", "Rh 4.031 0.766 1.123", "Rh 5.375 1.551 3.308", "Rh 6.718 2.328 5.504", "Rh 8.061 3.103 7.704", "Rh 9.405 3.878 9.900", "Rh 10.757 4.649 12.085", "Rh 12.092 5.430 14.309", "Rh 5.383 3.108 1.123", "Rh 6.718 3.879 3.303", "Rh 8.061 4.654 5.504", "Rh 9.405 5.430 7.704", "Rh 10.749 6.206 9.900", "Rh 12.092 6.981 12.113", "Rh 13.436 7.757 14.309", "Pd 9.405 5.430 14.309"]}}, "guest_on_a_face_r2SCAN": {"face": "upper", "height_over_the_host's_outermost_atom_ang": 0.14, "neighbours_ang": "6 Rh at 2.691, 3 Rh at 2.777", "bader_charge_e": -0.1, "work_function_eV": {"upper_face": 5.11, "lower_face": 5.13}, "starts_on_the_coarser_mesh": [{"start": "one of the search's", "ended": "as the one given"}], "structure": {"cell_ang": [[5.374, 0.0, 0.0], [2.687, 4.654, 0.0], [0.0, 0.0, 25.7]], "atoms_ang": ["Rh 1.344 0.775 6.291", "Rh 2.688 1.551 8.440", "Rh 4.031 2.327 10.618", "Rh 5.374 3.102 12.832", "Rh 6.718 3.878 15.038", "Rh 8.059 4.652 17.210", "Rh 2.688 3.102 6.294", "Rh 4.031 3.878 8.440", "Rh 5.374 4.654 10.616", "Rh 6.718 5.429 12.832", "Rh 8.063 6.204 15.047", "Rh 9.405 6.983 17.210", "Rh 10.750 7.756 19.368", "Rh 4.031 0.776 6.294", "Rh 5.374 1.551 8.440", "Rh 6.718 2.326 10.616", "Rh 8.062 3.102 12.832", "Rh 9.405 3.880 15.047", "Rh 10.751 4.652 17.210", "Rh 12.092 5.431 19.368", "Rh 5.374 3.102 6.294", "Rh 6.718 3.878 8.441", "Rh 8.062 4.654 10.616", "Rh 9.405 5.429 12.832", "Rh 10.747 6.204 15.047", "Rh 12.092 6.981 17.220", "Rh 13.435 7.756 19.368", "Pd 9.405 5.429 19.512"]}}, "clean_slab_r2SCAN": {"work_function_eV": 5.12, "largest_move_from_the_crystal's_sites_ang": 0.05}, "rigid_opening_with_guests_r2SCAN": {"columns": ["opening_ang", "energy_J_per_m2", "traction_GPa", "largest_moment_muB"], "rows": ["0 | 0.0 | 0.92 | –", "0.25 | 0.418 | 27.6 | –", "0.45 | 1.033 | 32.3 | –", "0.65 | 1.667 | 30.4 | –", "0.9 | 2.363 | 25.0 | –", "1.4 | 3.322 | 13.9 | 0.56", "2.2 | 3.995 | 4.56 | 0.66", "apart | 4.298 | – | 0.65"]}, "rigid_opening_clean_r2SCAN": {"columns": ["opening_ang", "energy_J_per_m2", "traction_GPa"], "rows": ["0 | 0.0 | 0.17", "0.25 | 0.437 | 29.2", "0.45 | 1.093 | 34.5", "0.65 | 1.77 | 32.6", "0.9 | 2.513 | 26.8", "1.4 | 3.545 | 15.1", "2.2 | 4.276 | 4.88", "apart | 4.594 | –"]}, "notes_on_the_results": {"doubts": ["From either of two starts, a single point for PBEsol's value kept under half the moments of the state that it repeats, so it may be another magnetic state's.", "From either of two starts, a single point for RPBE's value kept under half the moments of the state that it repeats, so it may be another magnetic state's.", "r²SCAN gave the host's atoms at the faces moments of up to 0.65 μB, though the crystal isn't a magnet. It tends to overstate metals' magnetism."]}, "run_times": ["r²SCAN relaxation of the crystal, in VASP (1 atoms): 168 s on 16 vCPUs (AMD EPYC).", "a search of cuts and their faces on the learned potential PET-MAD (7 atoms): 60 s on 16 vCPUs (Intel Xeon).", "r²SCAN relaxation of a slab, in VASP (7 atoms): 399 s on 16 vCPUs (AMD EPYC).", "r²SCAN trial of moments, in VASP (7 atoms): 632 s on 16 vCPUs (AMD EPYC).", "r²SCAN relaxation of a slab, from a shake, in VASP (7 atoms): 745 s on 16 vCPUs (AMD EPYC).", "a search of faces in a wider cell on the learned potential PET-MAD (28 atoms): 215 s on 16 vCPUs (AMD EPYC).", "r²SCAN relaxation of a slab, in VASP, 2 runs (28 atoms): 482 to 1,089 s each on 32 vCPUs (AMD EPYC, Intel Xeon).", "r²SCAN trial of moments, in VASP, 3 runs (28 atoms): 1,213 to 2,461 s each on 32 vCPUs (AMD EPYC, Intel Xeon).", "r²SCAN relaxation of a slab, from a shake, in VASP (28 atoms): 6,677 s on 32 vCPUs (AMD EPYC).", "a search of a guest's sites on the learned potential PET-MAD (28 atoms): 99 s on 16 vCPUs (AMD EPYC).", "r²SCAN single point of the closed cell, in VASP, 3 runs (28 atoms): 384 to 1,030 s each on 32 vCPUs (AMD EPYC, Intel Xeon).", "r²SCAN single point of a slab, in VASP, 4 runs (28 atoms): 1,417 to 3,619 s each on 32 vCPUs (AMD EPYC, Intel Xeon).", "r²SCAN single point of a partly opened cut, in VASP, 12 runs (28 atoms): 842 to 4,895 s each on 32 vCPUs (AMD EPYC).", "PBEsol relaxation of the crystal, in VASP (1 atoms): 27 s on 16 vCPUs (AMD EPYC).", "PBEsol single point of the closed cell, in VASP, 2 runs (28 atoms): 501 to 527 s each on 32 vCPUs (AMD EPYC).", "PBEsol single point of a slab, in VASP, 5 runs (28 atoms): 475 to 2,163 s each on 32 vCPUs (AMD EPYC).", "PBEsol single point of a partly opened cut, in VASP, 2 runs (28 atoms): 564 to 728 s each on 32 vCPUs (AMD EPYC).", "RPBE relaxation of the crystal, in VASP (1 atoms): 35 s on 16 vCPUs (AMD EPYC).", "RPBE single point of the closed cell, in VASP, 2 runs (28 atoms): 401 to 595 s each on 32 vCPUs (AMD EPYC).", "RPBE single point of a slab, in VASP, 5 runs (28 atoms): 646 to 2,580 s each on 32 vCPUs (AMD EPYC, Intel Xeon).", "RPBE single point of a partly opened cut, in VASP, 2 runs (28 atoms): 758 to 770 s each on 32 vCPUs (AMD EPYC).", "r²SCAN+rVV10 single point of the closed cell, in VASP, 2 runs (28 atoms): 573 to 1,500 s each on 32 vCPUs (AMD EPYC, Intel Xeon).", "r²SCAN+rVV10 single point of a slab, in VASP, 4 runs (28 atoms): 882 to 4,594 s each on 32 vCPUs (AMD EPYC, Intel Xeon).", "r²SCAN+rVV10 single point of a partly opened cut, in VASP, 2 runs (28 atoms): 1,175 to 1,178 s each on 32 vCPUs (AMD EPYC).", "r²SCAN relaxation of the crystal with its guest, in VASP (28 atoms): 1,420 s on 32 vCPUs (AMD EPYC)."]}